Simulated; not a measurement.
{"film": "amorphous In–Ga–Zn oxide (In:Ga:Zn = 3:1:1)", "defect": "an oxygen vacancy", "series": "Oxygen vacancies in amorphous In–Ga–Zn oxide (In:Ga:Zn = 3:1:1), from site to site", "method": "Plane-wave PAW DFT in our DFT code, at the one k-point (¼, ¼, ¼) and at the film's own fixed lattice. r²SCAN found the structures, with the middle of a smooth cutoff at 330 eV in the searches and then at 540 eV. HSE06, DD-PBE0 and HISS are single points at those structures, at 510 eV. DD-PBE0 has 1/ε∞ = 0.26 of exact exchange, by the film's calculated ε∞, and HISS is a double range-separated hybrid. An even number of electrons was relaxed without spin, and then tested for a lower magnetic state in r²SCAN, but in the hybrids only at saddles with a narrow gap. \"HSE06, relaxed\" is no single point, but has each structure converged again in HSE06. At each charge DFT relaxed starting structures about the site, and for a full shell that stayed there a learned potential proposed more. The lowest form at the site was taken, which needn't be the lowest in the cell. Where hops were searched, it then settled, step by step, into any lower minimum that it reaches with its electrons kept, either over less than 0.2 eV or, if that minimum is no hop away, by a way no higher than its lowest hop. Values are for the settled form unless they say otherwise. A vacancy lies at that O site of the perfect film which is left over when all O are matched to those by the least movement, so it can move while trapped electrons stay on some of the same metals. An ionised one often settles at another site, and its main level then includes that move. Annealing, which wasn't done, would let an ionised one find lower sites and the glass close up further about it, and so raise its levels. A hop moves an O or H by over 1.5 Å to another site, or changes what an H is bonded to. It keeps any trapped electrons at every minimum and saddle on its way, and in r²SCAN has a barrier back of at least 0.15 eV. Its barrier is r²SCAN's highest saddle over the start, with no zero-point energy or correction for images. Where it has several, those within 0.1 eV of that one were tested too, and some lower ones, as where its prefactor is large. Its rate adds the waiting time over any of them that lengthens the wait by a quarter or more in some method. An untested one may still be the slowest. A rate is along that one way, and counts no time in any minimum but the start. A hop's end may fall further. A single hop may be undone, so these aren't the activation energies of diffusion. Climbing-image nudged elastic bands (NEBs) ran towards the likeliest neighbouring minima. A saddle was sought at each hump, and any that converged was relaxed down both sides, until saddles, or NEBs with no hump, joined the two ends, or a few rounds had run. The lowest hops found are given, with each sort of end in turn. Rates are from harmonic transition-state theory with quantum modes and no thermal expansion, times Skodje and Truhlar's tunnelling factor for a parabolic barrier. A prefactor is one saddle's rate divided by exp(−barrier/kT), so it includes the zero-point energy, which the barrier leaves out. Every method's rate has r²SCAN's prefactor, in which any other mode within 15 cm⁻¹ of zero counts as 15. The modes are the whole cell's, at the lower cutoff. Structures and charges are r²SCAN's. In, Ga and Zn count as bonded to O within 2.65, 2.35 and 2.5 Å, and to H within 2.45, 2.2 and 2.25. A bond to O is broken or made if it passes that by 0.15 Å on both sides. Coordinates are in Å from the O, the vacant site, the H or the middle of two H.", "film's_making": "The film is modelled by 8 cubic, periodic and stoichiometric cells of 168 atoms, with no surface and no hydrogen of their own. A learned potential cooled each from a melt, at 10 K/ps from 1,900 to 700 K, at no pressure. r²SCAN relaxed the cells to zero pressure, though a cube keeps a shear stress of about 1 GPa, and aged them: it put a vacancy (neutral, and +2) or a proton at each O, or a hydride beside each metal atom, relaxed, undid that and relaxed again, and kept any form that was over 0.04 eV lower with no O–O or metal–metal bond. A wider search can still find lower ones. A sputtered or ALD film isn't made so, and its structure may differ.", "known_errors": "At 34 sites r²SCAN's search was repeated with twice the effort and another seed. Of their 50 lowest barriers, 37 stayed within 0.05 eV. The rest moved by a median of 24%, and three several-fold, mostly as the defect began in another form. At the full cutoff and with opposite finite differences, 12 hops' r²SCAN prefactors moved by 0.08 of a decade (root mean square; 20%), but the harmonic approximation itself wasn't tested. Converged again in cells eight times as large, in r²SCAN at the lower cutoff, 61 barriers moved by 0.10 eV (root mean square; 12% of their mean), and most where the defect rearranges the film widely. Nine more had saddles whose filled level lay over r²SCAN's conduction edge or within 0.3 eV of it, and at least four of those ionised. Even with their electrons kept at the defect, the nine fell by 25% on average (17% in HSE06 at those structures), and two by over 75%. At the same structures, 31 r²SCAN barriers differed in VASP by 0.05 eV (root mean square; 6%). Against the RPA at the same structures, 36 barriers of defects with H were on average 12% lower in r²SCAN, and 7 to 8% in HSE06 and DD-PBE0, while HISS's scattered by 12%. For 24 of bare vacancies, the root mean square difference was 5% in HSE06 and DD-PBE0, 10% in r²SCAN and 14% in HISS. ", "lab_check": "We found no measured barrier or rate that is known to be this defect's, so these values are unchecked. Models of films' anneals and transistors' drift that were built on like calculations have missed their tests against measurements.", "cell": {"atoms": "In42 Ga14 Zn14 O98", "side_Å": 13.07, "film's_density_g/cm³": 6.27}, "site": "cell 5, site 107 (In3Zn), an O that was chosen at random, apart from its cell's others", "charges": [{"charge": "+2", "start": {"vacant_O_site_in_the_perfect_film": {"its_metals_(and_how_many_O_each_has)": "Zn at 2.07 Å (4 O), In at 2.12 Å (6 O), In at 2.16 Å (6 O), In at 2.22 Å (5 O)", "Bader_charge_e": -1.29, "electron's_potential_energy_over_the_mean_at_O_eV": -0.2}}, "search": "12 relaxations at neighbouring places, 13 NEBs and 13 saddles", "hops": [{"hop": "the vacancy moves", "saddles_on_the_way": 1, "film's_change": {"furthest_move": "O by 2.10 Å", "move_over_0.5_Å": "1 O and 1 In", "bonds_broken": "2 In–O", "bonds_made": "2 In–O"}, "saddle": {"its_unstable_mode_moves_most": "O", "moving_O's_metals": "In at 2.04 Å (5 O), In at 2.07 Å (5 O)", "atoms_within_3.5_Å_of_the_moving_O_xyz": "O 0.00 0.00 0.00; In 1.71 -1.05 0.36; In -1.92 -0.70 -0.31; In 0.25 0.67 -2.61; O -1.78 0.85 -1.95; O 1.10 2.27 -1.36; In -1.23 0.59 2.59; Zn -0.15 2.94 -0.03; O -1.29 -2.63 0.33; O 2.84 0.92 0.67; O -2.93 -0.02 1.42; O 1.82 -1.47 2.44; Zn 2.01 1.75 2.20", "imaginary_wavenumber_cm⁻¹": 154}, "end": {"metals_about_the_emptied_site": "In4"}, "end_over_the_start_eV": {"r²SCAN": 0.08, "HSE06": 0.13, "DD-PBE0": 0.12, "HISS": 0.13, "HSE06, relaxed": 0.13}, "barrier_eV": {"r²SCAN": 0.4, "HSE06": 0.44, "DD-PBE0": 0.43, "HISS": 0.45, "HSE06, relaxed": 0.43}, "barrier's_range_across_methods": {"eV": 0.05, "percent_of_their_mean": 12}, "zero-point_change_eV": -0.01, "rates": {"100 °C": {"prefactor_THz": 6.1, "log10_of_the_rate_per_second": {"r²SCAN": 7.4, "HSE06": 6.9, "DD-PBE0": 6.9, "HISS": 6.7, "HSE06, relaxed": 6.9}, "range_in_decades": 0.7}, "250 °C": {"prefactor_THz": 6.2, "log10_of_the_rate_per_second": {"r²SCAN": 9.0, "HSE06": 8.6, "DD-PBE0": 8.6, "HISS": 8.5, "HSE06, relaxed": 8.6}, "range_in_decades": 0.5}, "400 °C": {"prefactor_THz": 6.2, "log10_of_the_rate_per_second": {"r²SCAN": 9.8, "HSE06": 9.5, "DD-PBE0": 9.5, "HISS": 9.4, "HSE06, relaxed": 9.5}, "range_in_decades": 0.4}}}, {"hop": "the vacancy moves", "saddles_on_the_way": 2, "at_the_highest": "a rearrangement on the way", "film's_change": {"furthest_move": "O by 2.85 Å", "move_over_0.5_Å": "6 O, 1 Zn, 1 Ga and 1 In", "bonds_broken": "2 In–O and 2 Ga–O", "bonds_made": "4 In–O and 1 Zn–O"}, "saddle": {"its_unstable_mode_moves_most": "O", "moving_O's_metals": "Zn at 2.04 Å (4 O), In at 2.06 Å (5 O), In at 2.18 Å (5 O)", "atoms_within_3.5_Å_of_the_moving_O_xyz": "O 0.00 0.00 0.00; Zn 1.11 0.50 -1.63; In 0.09 -1.80 1.00; In 1.15 1.30 1.33; Ga -1.81 1.56 1.00; O 2.45 1.09 -0.23; O -0.26 2.67 0.45; O 1.96 -0.95 1.85; O -2.54 -0.11 1.36; O -1.49 -2.45 -0.29; O -0.34 1.47 -2.59", "imaginary_wavenumber_cm⁻¹": 72}, "end": {"metals_about_the_emptied_site": "In2Ga"}, "end_over_the_start_eV": {"r²SCAN": -0.89, "HSE06": -0.9, "DD-PBE0": -0.9, "HISS": -0.9, "HSE06, relaxed": -0.89}, "barrier_eV": {"r²SCAN": 0.4, "HSE06": 0.45, "DD-PBE0": 0.46, "HISS": 0.56, "HSE06, relaxed": 0.45}, "barrier's_range_across_methods": {"eV": 0.16, "percent_of_their_mean": 34}, "zero-point_change_eV": -0.02, "other_saddles_that_slow_it": [{"over_r²SCAN's_highest_eV": {"r²SCAN": -0.02, "HSE06": -0.02, "DD-PBE0": -0.02, "HISS": -0.04}, "imaginary_wavenumber_cm⁻¹": 133, "zero-point_change_eV": -0.01, "prefactor_THz": {"100 °C": 9.1, "250 °C": 9.7, "400 °C": 10.0}}], "rates": {"100 °C": {"prefactor_THz": 6.1, "log10_of_the_rate_per_second": {"r²SCAN": 7.2, "HSE06": 6.6, "DD-PBE0": 6.5, "HISS": 5.1, "HSE06, relaxed": 6.5}, "range_in_decades": 2.1}, "250 °C": {"prefactor_THz": 5.9, "log10_of_the_rate_per_second": {"r²SCAN": 8.8, "HSE06": 8.3, "DD-PBE0": 8.2, "HISS": 7.3, "HSE06, relaxed": 8.3}, "range_in_decades": 1.5}, "400 °C": {"prefactor_THz": 5.8, "log10_of_the_rate_per_second": {"r²SCAN": 9.6, "HSE06": 9.3, "DD-PBE0": 9.2, "HISS": 8.4, "HSE06, relaxed": 9.2}, "range_in_decades": 1.2}}, "notes": ["Its rates count the other saddle given too, while the barrier and the prefactor beside them are those of r²SCAN's highest alone. A height over it is from single points at both saddles, as the search left them, with spin tested only at a narrow gap. Relaxed HSE06 takes HSE06's."]}, {"hop": "the vacancy moves", "saddles_on_the_way": 1, "film's_change": {"furthest_move": "O by 3.53 Å", "move_over_0.5_Å": "6 O, 1 Zn and 2 In", "bonds_broken": "4 In–O, 3 Ga–O and 1 Zn–O", "bonds_made": "3 In–O, 1 Ga–O and 3 Zn–O"}, "saddle": {"its_unstable_mode_moves_most": "O", "moving_O's_metals": "Zn at 1.91 Å (4 O), In at 2.12 Å (5 O), In at 2.14 Å (5 O)", "atoms_within_3.5_Å_of_the_moving_O_xyz": "O 0.00 0.00 0.00; Zn -0.05 -1.73 -0.81; In -0.68 1.98 -0.33; In 1.72 -0.47 1.18; Ga -1.49 0.07 2.12; O -2.31 -1.08 0.87; O 2.64 -0.09 -0.72; O 0.53 0.50 2.67; O -1.56 1.93 1.60; O -0.69 -1.33 -2.62; O 1.20 2.76 0.42; O -2.24 1.29 -1.62; Zn -3.06 -0.31 -0.72; O 1.58 -3.01 -0.69; O 1.27 -2.33 2.23", "imaginary_wavenumber_cm⁻¹": 79}, "end": {"metals_about_the_emptied_site": "In2GaZn"}, "end_over_the_start_eV": {"r²SCAN": -1.14, "HSE06": -1.28, "DD-PBE0": -1.31, "HISS": -1.56, "HSE06, relaxed": -1.29}, "barrier_eV": {"r²SCAN": 0.57, "HSE06": 0.55, "DD-PBE0": 0.54, "HISS": 0.47, "HSE06, relaxed": 0.55}, "barrier's_range_across_methods": {"eV": 0.1, "percent_of_their_mean": 19}, "zero-point_change_eV": 0.02, "rates": {"100 °C": {"prefactor_THz": 2.7, "log10_of_the_rate_per_second": {"r²SCAN": 4.7, "HSE06": 5.0, "DD-PBE0": 5.1, "HISS": 6.1, "HSE06, relaxed": 4.9}, "range_in_decades": 1.4}, "250 °C": {"prefactor_THz": 3.2, "log10_of_the_rate_per_second": {"r²SCAN": 7.0, "HSE06": 7.2, "DD-PBE0": 7.3, "HISS": 8.0, "HSE06, relaxed": 7.2}, "range_in_decades": 1.0}, "400 °C": {"prefactor_THz": 3.5, "log10_of_the_rate_per_second": {"r²SCAN": 8.2, "HSE06": 8.4, "DD-PBE0": 8.5, "HISS": 9.0, "HSE06, relaxed": 8.4}, "range_in_decades": 0.8}}}]}, {"charge": "0", "start": {"vacant_O_site_in_the_perfect_film": {"its_metals_(and_how_many_O_each_has)": "Zn at 2.07 Å (4 O), In at 2.12 Å (6 O), In at 2.16 Å (6 O), In at 2.22 Å (5 O)", "Bader_charge_e": -1.29, "electron's_potential_energy_over_the_mean_at_O_eV": -0.2}, "trapped_electrons": {"of_the_highest_filled_level": "In with 5 O has 16% (and gains 0.51 e), In with 5 O has 13% (and gains 0.41 e)", "closest_of_those_metals": "In–In at 2.93 Å, against 3.23 in the perfect film"}}, "search": "13 relaxations at neighbouring places, 12 NEBs and 13 saddles", "ionising": "It can give electrons to the conduction band. In r²SCAN the lowest such way found has its top 0.60 eV over the start. That is only an upper bound, and has no rate, since the band lies well over its true edge at this k-point. That way is lower than any hop that was found at this charge, so in r²SCAN it would probably ionise first.", "hops": [{"hop": "the vacancy moves", "saddles_on_the_way": 1, "film's_change": {"furthest_move": "O by 3.98 Å", "move_over_0.5_Å": "1 O and 2 Zn", "bonds_broken": "3 In–O and 1 Zn–O", "bonds_made": "3 In–O"}, "saddle": {"its_unstable_mode_moves_most": "O", "moving_O's_metals": "Zn at 1.85 Å (3 O), In at 2.11 Å (5 O)", "atoms_within_3.5_Å_of_the_moving_O_xyz": "O 0.00 0.00 0.00; Zn 1.84 0.22 0.04; In -1.27 0.07 -1.69; O 0.07 -1.61 -2.18; In -0.59 2.67 -0.05; In 0.02 -2.85 -0.37; O 0.20 0.13 2.89; O -3.02 -0.14 -0.24; O -1.01 -2.59 1.47; Ga -1.37 1.11 2.72; O 2.93 -0.30 -1.43; O 0.29 2.71 1.91; O 2.79 0.83 1.63; O -2.25 2.08 1.42; In 0.56 -1.89 2.75", "imaginary_wavenumber_cm⁻¹": 227}, "end": {"trapped_electrons": {"of_the_highest_filled_level": "In with 4 O has 19% (and gains 0.62 e), In with 4 O has 15% (and gains 0.52 e)", "closest_of_those_metals": "In–In at 3.02 Å, against 3.51 in the perfect film"}, "metals_about_the_emptied_site": "In2Zn"}, "end_over_the_start_eV": {"r²SCAN": -0.98, "HSE06": -1.02, "DD-PBE0": -1.06, "HISS": -1.26, "HSE06, relaxed": -0.99}, "barrier_eV": {"r²SCAN": 1.73, "HSE06": 1.93, "DD-PBE0": 1.98, "HISS": 2.19, "HSE06, relaxed": 1.95}, "barrier's_range_across_methods": {"eV": 0.46, "percent_of_their_mean": 23}, "zero-point_change_eV": -0.03, "rates": {"100 °C": {"prefactor_THz": 18.0, "log10_of_the_rate_per_second": {"HSE06": -12.9, "DD-PBE0": -13.5, "HISS": -16.4, "HSE06, relaxed": -13.1}, "range_in_decades": 3.5}, "250 °C": {"prefactor_THz": 17.0, "log10_of_the_rate_per_second": {"HSE06": -5.4, "DD-PBE0": -5.8, "HISS": -7.9, "HSE06, relaxed": -5.5}, "range_in_decades": 2.5}, "400 °C": {"prefactor_THz": 17.0, "log10_of_the_rate_per_second": {"HSE06": -1.3, "DD-PBE0": -1.6, "HISS": -3.2, "HSE06, relaxed": -1.4}, "range_in_decades": 1.9}}, "notes": ["At the saddle, in r²SCAN, the highest filled level lies over the conduction edge or within 0.3 eV of it, so in a larger cell the band may take its electrons.", "At the saddle, in HISS, two electrons are unpaired, though the structure was found without spin."]}], "notes": ["At the start, in r²SCAN, the highest filled level lies over the conduction edge or within 0.3 eV of it, so in a larger cell the band may take its electrons."]}], "note_on_the_runs": "A run of rough relaxations has up to four, with the time of all and the steps of the longest.", "run_times": ["rough r²SCAN relaxations of a search, in our DFT code, 7 runs (167 atoms): 97 to 428 s each on 8 vCPUs (AMD EPYC).", "rough r²SCAN bands, with their saddles and descents, in our DFT code, 25 runs (167 atoms): 413 to 1,466 s each on 8 vCPUs (AMD EPYC).", "r²SCAN saddle search and single point, in our DFT code, 5 runs (167 atoms): 284 to 498 s each on 8 vCPUs (AMD EPYC).", "single points in HSE06, DD-PBE0, HISS, with the search for lower states, in our DFT code, 8 runs (167 atoms): 39 to 176 s each on one H200.", "HSE06 saddle search and single point, in our DFT code, 4 runs (167 atoms): 29 to 41 s each on one H200.", "r²SCAN relaxation and single point, in our DFT code, 4 runs (167 atoms): 245 to 363 s each on 8 vCPUs (AMD EPYC).", "HSE06 relaxation and single point, in our DFT code, 4 runs (167 atoms): 20 to 27 s each on one H200.", "the whole cell's rough r²SCAN force constants, by finite differences, in our DFT code, 6 runs (167 atoms): 175 to 230 s each on one H200.", "the whole cell's rough r²SCAN force constants, by finite differences, in our DFT code (167 atoms): 188 s on one H100.", "single points in r²SCAN, HSE06, DD-PBE0, HISS, with the search for lower states, in our DFT code, 2 runs (167 atoms): 40 s each on one H100."]}